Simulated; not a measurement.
{"capacitor": "A film of polar (Pca2₁) ZrO₂ (001), 8 cation planes thick, at the polar bulk's lattice, between IrAl(110) electrodes, polarised upwards, with one O moved from the film's outermost layer into the electrode at the bottom face", "model": "It's a periodic stack at 0 K, which starts as one domain with abrupt, coherent interfaces, though the search may move their outermost anions. One slab of the electrode joins the film's top to the next image's bottom, which shorts the capacitor. The cell's area is 80.0 Å², each plane has 6 of the film's cations, and the electrodes are strained onto it. Unless a change is named, the film starts stoichiometric, with each face ending in half of a plane of O, one for each outermost cation. Polarisation is counted from the cubic fluorite's, with every O kept between its two planes of cations.", "method": "Plane-wave PAW DFT in VASP 6.6.1 at 520 eV, with 2 irreducible k-points, Gaussian smearing of 0.15 eV and no spin. For each face the learned potential PET-MAD proposed structures, from a basin-hopping search of the registry and the outermost atoms' places, at one orientation of the electrode. Where it found several low ones, they were ranked by three DFT steps each, in a film of 6 cation planes whose middle was held as in the bulk. The whole stack's atoms and its third cell vector were then relaxed in r²SCAN+rVV10, with PET-MAD proposing the steps. Every other method is a single point on that structure. In that relaxed stack PET-MAD tried 18 anions to take and 24 places for the atom. After three DFT steps its best starts had 0.00 eV and 0.11 eV over the one that was relaxed in r²SCAN+rVV10, as a neutral cell. The defect repeats every 80 Å² (1.3×10¹⁴ cm⁻²), with its nearest image 5.3 Å away. A defect can trade electrons with the electrodes, and a charged one is then a sheet of charge, which can cost more than a dilute one would. No atom enters or leaves the cell. Where atoms took each other's sites, the defect is given where it ended. The emptied site is carried with the cation planes beside it. The bands' shifts are those of the electrostatic potential at the cations. A barrier is the distance from the Fermi level to the film's band edge, extrapolated to its outermost cations along the straight line of the electrostatic potential at its middle's atoms, whose slope is the field. In a polar (001) fluorite that line is fitted with a tail from each face, which falls to 31% a plane, so its field is the one that the middle would have without the faces' distortions. r²SCAN+rVV10's edges are those of a crystal that repeats the film's middle, on a Γ-centred mesh and without spin–orbit coupling. A layer's offset is null where it lacks a fifth or more of the bulk's anions. The outermost layer has the O on both sides of the outermost cations.", "known_errors": "Against measurements of which electrode takes more oxygen from Hf₀.₅Zr₀.₅O₂, three of four pairs are in the right order, which just misses our mark. TiN rightly comes before RuO₂, Mo and Pt, but W wrongly comes after Pt, by 0.3 eV (9%). Faces of nearly the same energy can have very different barriers, and the search can miss a lower one. Between HfO₂, Hf₀.₅Zr₀.₅O₂ and ZrO₂ on one electrode, beyond the usual shift between those films, 30% of the barriers differed by over 0.25 eV (14% of their mean), and the worst by 2.5 eV, which can reverse the change on switching. So such a difference may come from the face that was found, and not from the film or electrode.", "numerical_checks": "The relaxation took 6 DFT points, and left a largest force of 0.018 eV/Å. A single point with spin ended with no moment over 0.05 µB.", "the_film's_bulk": {"lattice": "stress-free", "atoms_in_its_cell": 12, "that_cell's_r²SCAN+rVV10_edges_A": [5.269, 5.059, 5.081], "angles_deg": [90.0, 90.0, 90.0], "gaps_eV": {"r²SCAN+rVV10": 4.39, "PBEsol": 3.83, "LDA": 3.79, "RPBE": 3.93, "TASK": 5.1, "HSE06": 5.53}, "the_polar_phase's_r²SCAN+rVV10_polarisation_across_the_film_uC_per_cm2": 54.3, "its_PBEsol_optical_permittivity": 5.43}, "the_electrodes": {"crystal": "CsCl-type IrAl", "face": "IrAl(110)", "r²SCAN+rVV10_bulk_a_b_c_A": [2.99, 2.99, 2.99], "principal_strains_to_fit_the_film_percent": [3.6, 1.7], "atomic_planes": 5, "atoms_in_its_first_plane": {"Al": 6, "Ir": 6}}, "energy_to_make_it_eV": {"r²SCAN+rVV10": 2.42, "PBEsol": 2.29, "LDA": 2.14, "RPBE": 2.6, "the_methods_agree_in_sign": "yes", "PBEsol_on_a_finer_k-mesh": 2.26}, "without_the_defect": {"outcome": "It stays polar, with 107% of the bulk's polarisation across its middle.", "r²SCAN+rVV10_barriers_at_the_bottom_and_top_eV": {"for_electrons": [1.85, 2.24], "for_holes": [2.57, 2.18]}}, "r²SCAN+rVV10_surroundings": {"the_emptied_site": {"height_above_the_bottom_cation_plane_A": -1.31, "its_nearest_atoms_before_A": "Al 1.81; Zr 2.14; Ir 2.17; Zr 2.31; O 2.47; O 2.62; O 2.64; O 2.78", "and_after_A": "Al 1.72; Ir 2.01; Zr 2.22; O 2.23; Zr 2.45; O 2.47; Al 2.65; O 2.69"}, "the_moved_or_added_atom": {"height_above_the_bottom_cation_plane_A": -3.32, "its_nearest_atoms_A": "Al 1.76; Al 1.93; Ir 2.02; Ir 2.15; Al 2.71; O 2.85; Al 2.92", "Bader_charge_e": -1.4, "depth_past_the_electrode's_first_plane_of_metal_A": 0.65}, "electrons_that_the_electrode's_own_atoms_gain_at_the_bottom_and_top_by_Bader": [-0.3, -0.04], "cation_planes_from_the_bottom": {"height_A": [0.0, 2.51, 5.05, 7.59, 10.12, 12.65, 15.16, 17.62], "cations'_offset_above_their_layer's_anions_A": [null, 0.3, 0.32, 0.32, 0.32, 0.33, 0.34, null], "that_offset_in_the_bulk_A": [0.29, 0.29, 0.29, 0.29, 0.29, 0.29, 0.29, 0.29], "states_at_the_Fermi_level_per_eV_and_cation": [0.072, 0.0028, 0.00022, 1.7e-05, 1.7e-05, 0.00021, 0.0027, 0.051], "cations'_mean_Bader_charge_e": [2.51, 2.67, 2.68, 2.68, 2.68, 2.68, 2.67, 2.44], "that_offset_without_the_defect_A": [null, 0.29, 0.3, 0.31, 0.31, 0.32, 0.33, null], "the_defect's_shift_of_the_bands_against_the_Fermi_level_eV": [-0.08, -0.12, -0.14, -0.11, -0.09, -0.07, -0.04, -0.01]}}, "r²SCAN+rVV10_structure": {"formula": "O96Zr48Al30Ir30", "cell_A": [[5.269, 0.0, 0.0], [0.0, 15.177, 0.0], [2.057, -2.949, 31.249]], "only_these_atoms_are_printed": "those within 4.5 Å of the defect", "the_emptied_site_x_y_z_A": [4.19, 1.5, -1.31], "atoms_x_y_z_A": "Ir 0.89 14.21 -6.86; Al 5.27 9.13 -6.83; Al 1.76 11.69 -6.78; Ir 4.40 11.65 -6.73; Ir 4.47 0.41 -4.92; Al 3.56 2.84 -4.91; Al 1.90 0.43 -4.90; Ir 0.91 2.86 -4.89; Ir 4.37 7.80 -4.84; Al 1.71 7.75 -4.83; Ir 0.98 10.23 -4.80; Ir 2.65 12.96 -4.69; Al 3.48 10.31 -4.68; Al 5.22 12.99 -4.62; O 0.19 11.58 -3.32; Ir 0.88 14.74 -2.91; Ir 4.31 4.18 -2.86; Ir 2.83 1.76 -2.76; Ir 2.60 8.68 -2.73; Al 3.54 14.53 -2.72; Al 1.78 4.09 -2.71; Al 5.10 8.77 -2.61; Al 0.09 1.84 -2.53; Al 1.53 12.33 -2.47; Ir 3.84 11.04 -2.24; O 0.53 3.38 -1.44; O 0.98 8.86 -1.24; O 2.06 11.21 -1.21; O 1.08 13.52 -1.14; O 3.72 13.75 -1.14; Zr 5.23 5.07 -0.18; Zr 2.55 2.39 -0.11; Zr 5.22 14.89 0.00; Zr 0.04 10.22 0.07; Zr 2.59 12.73 0.25; O 0.84 1.48 0.57; O 3.52 0.87 0.72; O 4.12 3.57 0.93; O 1.50 3.99 0.98; O 0.88 11.73 1.03; O 1.50 14.17 1.34; O 4.17 13.70 1.39; Zr 0.20 2.63 2.35; Zr 2.92 15.14 2.61"}, "notes_on_the_results": {"doubts": ["In this stack, the bottom electrode's plane 1, counted from the film, rearranged, with atoms 0.5 Å (rms) from its crystal's sites."]}, "run_times": ["r²SCAN+rVV10 relaxation of the film's bulk crystal in VASP (12 atoms): 608 s on 32 vCPUs (AMD EPYC).", "r²SCAN+rVV10, PBEsol, LDA, RPBE, TASK band edges of the film's bulk crystal in VASP (12 atoms): 92 s on 32 vCPUs (AMD EPYC).", "HSE06 band edges of the film's bulk crystal in VASP (12 atoms): 2,387 s on 32 vCPUs (AMD EPYC).", "r²SCAN+rVV10 Berry phases and PBEsol optical permittivity of the film's bulk crystal in VASP (12 atoms): 736 s on 32 vCPUs (AMD EPYC).", "r²SCAN+rVV10 relaxation of an electrode's bulk crystal in VASP (2 atoms): 121 s on 16 vCPUs (AMD EPYC).", "search for an interface's structure with the learned potential PET-MAD, 2 runs (132 atoms): 614 to 672 s each on 32 vCPUs (AMD EPYC, Intel Xeon).", "first relaxation of a capacitor with the learned potential PET-MAD, 8 runs (168 to 204 atoms): 14 to 21 s each on 8 vCPUs (AMD EPYC, Intel Xeon).", "r²SCAN+rVV10 relaxation of a capacitor in VASP, with steps from PET-MAD, 11 runs (168 to 204 atoms): 1,420 to 5,487 s each on 32 vCPUs (AMD EPYC, Intel Xeon).", "search for a defect's site with the learned potential PET-MAD (204 atoms): 388 s on 32 vCPUs (AMD EPYC).", "r²SCAN+rVV10 single point of a capacitor in VASP, with Bader charges by critic2, 2 runs (204 atoms): 1,094 to 1,532 s each on 32 vCPUs (Intel Xeon).", "PBEsol, LDA, RPBE single points of a capacitor in VASP, 2 runs (204 atoms): 961 to 1,894 s each on 32 vCPUs (AMD EPYC, Intel Xeon).", "PBEsol single point of a capacitor in VASP, 2 runs (204 atoms): 919 to 1,180 s each on 32 vCPUs (AMD EPYC, Intel Xeon).", "r²SCAN+rVV10 single point of a capacitor with spin in VASP, 2 runs (204 atoms): 2,522 to 2,602 s each on 32 vCPUs (AMD EPYC, Intel Xeon).", "TASK single point of a capacitor in VASP (204 atoms): 1,286 s on 32 vCPUs (AMD EPYC).", "r²SCAN+rVV10 band edges and Berry phase of a crystal that repeats the film's middle in VASP (12 atoms): 82 s on 32 vCPUs (Intel Xeon)."]}